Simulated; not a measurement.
{"title": "Ordered monolayers of R–COOH (R = undec-10-enyl) on bare Rh(111)", "method": "Plane-wave PAW DFT in VASP 6.6.1, at 0 K with no vibrations. rev-vdW-DF2 relaxed the structures, and r²SCAN+rVV10, optB88-vdW and BEEF-vdW are single points on those. The three vdW-DFs use VASP's recommended PAW datasets at 500 eV, and r²SCAN+rVV10 harder ones at 600 eV. The single points have real-space projectors, a dipole correction and on a metal a finer mesh of k-points than the relaxations. Smearing is Gaussian, of 0.15 eV on a metal and otherwise 0.03, and energies are extrapolated to none. At each density, rigid molecules with extended chains were packed from random starts, the learned potential PET-MAD-S with D3 relaxed and varied the best of those, and DFT relaxed the lowest few. The free molecule is the lowest of up to four conformers, with its chain extended.", "known_errors": "This kind of calculation missed our marks against measured monolayers, each of which was compared at its measured density, or else at the one with the lowest energy per molecule. For 33 layers the change of work function was off by 0.5 to 0.6 eV (69 to 87%, by the functional), mostly too negative, which is about as poor as guessing one value. Only 8 of those were measured from a clean face, and there rev-vdW-DF2 was off by 0.4 eV (56%). The tilts of 22 were off by 23° (109%), mostly too large. The thicknesses of 13 were off by 18%, and the densities of 18 by 19%, both mostly too small. The energies are unchecked. A second, harder search of 55 random layers found a packing over 0.1 eV lower for 3 of them, by up to 0.3 eV (16%). It moved their changes of work function, which depend strongly on the packing, by about 0.14 eV (12%) on average, and by up to 1.6 eV. Finer k-points moved 16 layers' energies by at most 0.02 eV (0.3% on average). The layer is a perfect crystal with at most three molecules in its cell, on a flat face. So small a cell can space the heads unevenly, which overstates a layer's crowding. A real layer has disordered chains, domains and pinholes, and may rebuild the face, as thiolates do on Cu, Ag and Au by binding adatoms. The search started from the stated form of the head, with acidic protons free to move, so another form may be lower. No barrier to forming the layer, or to its falling apart, was calculated. The energies leave out the entropy that a gas loses on binding, and any solvent, so they don't by themselves say which density forms. ", "face": {"name": "bare Rh(111)", "made": "The slab was cut from the bulk crystal, with 4 atomic layers. The lowest 2 are held at the bulk's places. It keeps the lattice constants of r²SCAN+rVV10, and was relaxed again in each layer's own cell.", "caveat": "In r²SCAN+rVV10 this slab is slightly lower with weak magnetic moments, which are probably an artefact of the functional."}, "molecule": {"formula": "C₁₂H₂₂O₂", "smiles": "OC(=O)CCCCCCCCCC=C", "R": "undec-10-enyl"}, "equation": "R–COOH → RCOO* + ½ H₂", "notation": "* marks what is on the face, and a negative energy is downhill from the clean face and the gas. A tilt is from the face's normal, and the thickness runs from the clean face's highest atom to each molecule's highest, both other than H, and is averaged over the cell's molecules. The change of work function is that of the vacuum level over the face, against that under the slab.", "layers": [{"molecules_per_nm²": 5.36, "area_per_molecule_Å²": 18.6, "molecules_in_the_cell": 1, "k_points": "10×10", "energy_of_the_equation_per_molecule_eV": {"rev-vdW-DF2": -1.61, "r²SCAN+rVV10": -1.79, "optB88-vdW": -2.08, "BEEF-vdW": -1.25}, "energy_per_area_in_rev-vdW-DF2_eV_per_nm²": -8.7, "change_of_work_function_eV": {"rev-vdW-DF2": -1.4, "r²SCAN+rVV10": -1.31, "optB88-vdW": -1.33, "BEEF-vdW": -1.16}, "work_function_of_the_clean_slab_eV": {"rev-vdW-DF2": 5.46, "r²SCAN+rVV10": 5.25, "optB88-vdW": 5.47, "BEEF-vdW": 5.36}, "tilt_of_each_tail_degrees": [7], "thickness_Å": 16.4, "gauche_bonds_within_the_cell's_tails": 0, "each_molecule's_bonds_to_the_face_Å": ["O–Rh 2.08, O–Rh 2.08"], "packings_relaxed_with_the_potential": 56, "DFT's_other_packings_above_it_eV_per_molecule": [0.0, 0.01]}, {"molecules_per_nm²": 4.6, "area_per_molecule_Å²": 21.7, "molecules_in_the_cell": 2, "k_points": "5×9", "energy_of_the_equation_per_molecule_eV": {"rev-vdW-DF2": -1.68, "r²SCAN+rVV10": -1.9, "optB88-vdW": -2.14, "BEEF-vdW": -1.14}, "energy_per_area_in_rev-vdW-DF2_eV_per_nm²": -7.7, "change_of_work_function_eV": {"rev-vdW-DF2": -1.31, "r²SCAN+rVV10": -1.23, "optB88-vdW": -1.27, "BEEF-vdW": -1.09}, "work_function_of_the_clean_slab_eV": {"rev-vdW-DF2": 5.46, "r²SCAN+rVV10": 5.25, "optB88-vdW": 5.47, "BEEF-vdW": 5.36}, "tilt_of_each_tail_degrees": [38, 41], "thickness_Å": 13.7, "gauche_bonds_within_the_cell's_tails": 0, "each_molecule's_bonds_to_the_face_Å": ["O–Rh 2.08, O–Rh 2.10", "O–Rh 2.06, O–Rh 2.07"], "packings_relaxed_with_the_potential": 80, "DFT's_other_packings_above_it_eV_per_molecule": [0.03]}, {"molecules_per_nm²": 4.02, "area_per_molecule_Å²": 24.9, "molecules_in_the_cell": 1, "k_points": "9×9", "energy_of_the_equation_per_molecule_eV": {"rev-vdW-DF2": -1.64, "r²SCAN+rVV10": -1.86, "optB88-vdW": -2.09, "BEEF-vdW": -1.26}, "energy_per_area_in_rev-vdW-DF2_eV_per_nm²": -6.6, "change_of_work_function_eV": {"rev-vdW-DF2": -1.16, "r²SCAN+rVV10": -1.09, "optB88-vdW": -1.1, "BEEF-vdW": -0.96}, "work_function_of_the_clean_slab_eV": {"rev-vdW-DF2": 5.47, "r²SCAN+rVV10": 5.24, "optB88-vdW": 5.46, "BEEF-vdW": 5.36}, "tilt_of_each_tail_degrees": [45], "thickness_Å": 12.7, "gauche_bonds_within_the_cell's_tails": 0, "each_molecule's_bonds_to_the_face_Å": ["O–Rh 2.08, O–Rh 2.08"], "packings_relaxed_with_the_potential": 80, "DFT's_other_packings_above_it_eV_per_molecule": [0.01, 0.01]}], "between_the_densities": {"molecules_per_nm²_with_the_lowest_energy_per_molecule": {"rev-vdW-DF2": 4.6, "r²SCAN+rVV10": 4.6, "optB88-vdW": 4.6, "BEEF-vdW": 4.02}, "one_density_is_within_0.05_eV_of_the_lowest_in_every_method": true, "energy_of_each_added_molecule_eV": {"from 4.02 to 4.60 per nm²": {"rev-vdW-DF2": -1.9, "r²SCAN+rVV10": -2.2, "optB88-vdW": -2.5, "BEEF-vdW": -0.3}, "from 4.60 to 5.36 per nm²": {"rev-vdW-DF2": -1.2, "r²SCAN+rVV10": -1.1, "optB88-vdW": -1.7, "BEEF-vdW": -1.9}}, "note": "An added molecule's energy is a small difference between two layers, which magnifies their errors several times."}, "structure_of_one_layer": {"molecules_per_nm²": 4.6, "cell_Å": [[-6.696, -6.959, 0.0], [4.018, -2.32, 0.0], [0.0, 0.0, 42.0]], "atoms_Å": ["Rh 2.68 -3.09 1.00 held", "Rh 0.00 -1.55 3.19 held", "Rh 1.33 -2.32 5.39", "Rh 2.67 -3.09 7.50", "Rh 0.00 -3.09 1.00 held", "Rh 1.34 -3.87 3.19 held", "Rh -1.33 -2.32 5.35", "Rh -0.00 -3.09 7.60", "Rh -2.68 -7.73 1.00 held", "Rh -5.36 -6.19 3.19 held", "Rh -4.01 -6.96 5.35", "Rh -2.69 -7.74 7.48", "Rh 1.34 -0.77 1.00 held", "Rh 2.68 -1.55 3.19 held", "Rh 0.01 -0.00 5.35", "Rh 1.32 -0.77 7.57", "Rh -1.34 -5.41 1.00 held", "Rh 0.00 -6.19 3.19 held", "Rh -2.68 -4.65 5.38", "Rh -1.34 -5.40 7.61", "Rh -4.02 -5.41 1.00 held", "Rh -2.68 -6.19 3.19 held", "Rh -1.33 -6.95 5.38", "Rh -4.03 -5.42 7.57", "Rh -2.68 -3.09 1.00 held", "Rh -1.34 -3.87 3.19 held", "Rh 0.01 -4.64 5.36", "Rh -2.67 -3.08 7.48", "O -1.16 -5.24 9.70", "C -0.55 -4.28 10.27", "O -0.05 -3.26 9.68", "C -0.40 -4.31 11.78", "C -0.25 -5.72 12.37", "C 0.09 -5.69 13.87", "C 0.29 -7.08 14.48", "C 0.69 -7.08 15.96", "C 0.90 -8.49 16.51", "C 1.32 -8.52 17.98", "C 1.50 -9.94 18.52", "C 1.92 -9.99 19.99", "C 2.11 -11.39 20.50", "C 1.45 -11.93 21.53", "H -1.27 -3.80 12.22", "H 0.48 -3.69 12.03", "H 0.54 -6.26 11.82", "H -1.17 -6.29 12.20", "H 1.02 -5.10 14.02", "H -0.70 -5.15 14.42", "H -0.64 -7.67 14.36", "H 1.07 -7.62 13.90", "H -0.09 -6.55 16.55", "H 1.62 -6.49 16.09", "H 1.66 -9.01 15.90", "H -0.03 -9.07 16.39", "H 0.57 -7.99 18.60", "H 2.27 -7.97 18.11", "H 2.26 -10.47 17.91", "H 0.56 -10.51 18.39", "H 1.17 -9.46 20.62", "H 2.87 -9.42 20.10", "H 2.83 -12.00 19.95", "H 0.71 -11.35 22.10", "H 1.62 -12.96 21.83", "O -5.23 -7.60 9.62", "C -4.52 -6.70 10.19", "O -4.05 -5.65 9.63", "C -4.20 -6.90 11.65", "C -3.99 -8.37 12.01", "C -3.57 -8.51 13.47", "C -3.33 -9.95 13.92", "C -2.90 -10.03 15.38", "C -2.66 -11.45 15.89", "C -2.23 -11.50 17.35", "C -1.99 -12.91 17.87", "C -1.53 -12.95 19.33", "C -1.25 -14.34 19.82", "C -1.74 -14.87 20.95", "H -5.02 -6.48 12.25", "H -3.30 -6.30 11.87", "H -3.22 -8.82 11.34", "H -4.91 -8.94 11.80", "H -2.65 -7.92 13.65", "H -4.34 -8.05 14.12", "H -4.26 -10.54 13.77", "H -2.57 -10.43 13.27", "H -3.66 -9.54 16.02", "H -1.98 -9.43 15.52", "H -1.90 -11.95 15.26", "H -3.59 -12.04 15.75", "H -2.98 -10.99 17.98", "H -1.30 -10.91 17.47", "H -1.25 -13.42 17.24", "H -2.92 -13.50 17.77", "H -2.27 -12.46 19.98", "H -0.60 -12.35 19.42", "H -0.60 -14.95 19.19", "H -2.39 -14.30 21.62", "H -1.49 -15.89 21.25"]}, "run_times": ["rev-vdW-DF2 relaxation of a molecule in VASP, with the learned potential PET-MAD-S choosing the steps, 4 runs (36 atoms): 355 to 685 s each on 32 vCPUs (AMD EPYC, Intel Xeon).", "single points of a molecule in VASP, in rev-vdW-DF2, optB88-vdW, BEEF-vdW (36 atoms): 365 s on 32 vCPUs (AMD EPYC).", "single points of a molecule in VASP, in r²SCAN+rVV10 (36 atoms): 386 s on 32 vCPUs (AMD EPYC).", "rev-vdW-DF2 relaxation of a molecule in VASP, with the learned potential PET-MAD-S choosing the steps (2 atoms): 160 s on 8 vCPUs (AMD EPYC).", "single points of a molecule in VASP, in rev-vdW-DF2, optB88-vdW, BEEF-vdW (2 atoms): 206 s on 8 vCPUs (AMD EPYC).", "single points of a molecule in VASP, in r²SCAN+rVV10 (2 atoms): 183 s on 8 vCPUs (AMD EPYC).", "search over packings with the learned potential PET-MAD-S and D3, 2 runs (47 to 51 atoms): 262 s each on 16 vCPUs (AMD EPYC, Intel Xeon).", "rev-vdW-DF2 relaxation in VASP, with the learned potential PET-MAD-S choosing the steps, 11 runs (12 to 47 atoms): 601 to 4,140 s each on 16 vCPUs (AMD EPYC, Intel Xeon).", "single points in VASP, in rev-vdW-DF2, optB88-vdW, BEEF-vdW, 5 runs (12 to 47 atoms): 2,580 to 6,991 s each on 16 vCPUs (AMD EPYC, Intel Xeon).", "single points in VASP, in r²SCAN+rVV10, 6 runs (12 to 98 atoms): 3,067 to 14,069 s each on 32 vCPUs (AMD EPYC, Intel Xeon).", "single points in VASP, in rev-vdW-DF2, with spin (47 atoms): 1,340 s on 16 vCPUs (AMD EPYC).", "search over packings with the learned potential PET-MAD-S and D3 (98 atoms): 613 s on 32 vCPUs (Intel Xeon).", "rev-vdW-DF2 relaxation in VASP, with the learned potential PET-MAD-S choosing the steps, 6 runs (51 to 98 atoms): 793 to 3,416 s each on 32 vCPUs (AMD EPYC, Intel Xeon).", "single points in VASP, in rev-vdW-DF2, optB88-vdW, BEEF-vdW, 3 runs (51 to 98 atoms): 2,143 to 5,955 s each on 32 vCPUs (AMD EPYC).", "single points in VASP, in rev-vdW-DF2, with spin, 2 runs (51 to 98 atoms): 1,180 to 2,144 s each on 32 vCPUs (AMD EPYC, Intel Xeon)."]}